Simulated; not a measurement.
{"material": "Fm-3m Ag(111) on P4/nmm Ba₂OTe(001)", "family": "metals on semiconductors and insulators", "design": {"substrate": "Ba2OTe", "film": "Ag", "fit": 1}, "method": "One abrupt interface between two stoichiometric slabs in vacuum, at 0 K, with the film strained to the substrate. Indices are on the axes of each space group's standard setting. Each crystal was relaxed beforehand in r²SCAN+rVV10 in VASP. The learned potential PET-MAD ranked its faces and endings, and with D3 chose the arrangement, and but for magnetic metals and some other magnets set the film's thinning and inner displacements and each slab's far face, which DFT holds as they are. r²SCAN+rVV10 in our DFT code (PAW, 480 eV, dipole correction) relaxed up to 6 Å on each side of the interface, and the same atoms of each slab alone, for up to three pairs of endings. The values are those of the pair with the highest work of separation less the cost of its two cuts, which is the potential's less what the bare slabs gain in DFT. Band edges are those of the unstrained bulk crystals in HSE06, plus any spin–orbit shift from r²SCAN in VASP, lined up by the atoms' potentials in each slab's middle, and followed to the interface along any field there.", "check_against_measurements": {"summary": "The barriers were compared with published measurements on 249 pairs, whatever face was measured and with a pair's two barriers related by its measured gap, and were 0.45 eV off for electrons and 0.53 for holes (root mean square), with the largest misses on wide gaps. Their differences between two substrates under one metal beat predicting none, though for electrons only narrowly without the gaps of over 5 eV, but those between two metals on one substrate didn't: they were 0.44 eV off against 0.38, though 70% of those measured at 0.2 eV or more had the right sign. The works were compared with those of 62 pairs, mostly from liquid drops on ceramics or glass and then raised by 28% (the median by which the solid metals' calculated surface energies exceed their liquids' measured surface tensions), and were 0.76 J/m² too high on average, most of all on nitrides, SiC and diamond, and their differences were worse than predicting none (1.04 against 0.54 J/m²). The dipole is unchecked. Where two metals' barriers were calculated to differ by 0.65 eV or more, the measured difference was typically a third of that, so a ranking of metals is the calculation's, and may not hold in real contacts. The 25 electron barriers that were calculated at 0.6 eV or less, with 1.5 eV or more for holes, were 0.5 eV too low on average. About a fifth of the library was added after this comparison: most of its magnets, ordered alloys and semimetals, every crystal of over 24 atoms, and those with Pr, Nd or a noble gas. Eleven electron barriers with those metals, seven of them Cr's, were then 0.77 eV off, or 0.43 without Cr on BN, which was 2.2 eV too low. Three more were stopped unfinished.", "properties": {"electron barrier": {"bar": "missed, with an error in a change of substrate of 0.63 eV, against a bar of 0.40 and 1.31 for predicting no change", "least_change_taken_as_resolved": "0.65 eV"}, "hole barrier": {"bar": "missed, with an error in a change of substrate of 0.80 eV, against a bar of 0.40 and 1.71 for predicting no change", "least_change_taken_as_resolved": "0.8 eV"}}, "failed": {"a barrier's change between two metals on one substrate": "an error of 0.44 eV, against a bar of 0.40 and 0.38 for predicting no change", "work of separation": "an error in a change of 1.04 J/m², against a bar of 0.45 and 0.54 for predicting no change"}}, "warnings": ["Nothing tests how far the two crystals would react in time, or whether this interface could be grown. Other faces, endings or oxygen contents can give very different values."], "caution": "Some of these results are doubtful; see the notes after them.", "substrate": {"formula": "Ba2OTe", "space_group": "P4/nmm", "lattice_lengths_A": [5.042, 5.042, 9.982], "face": "(001)", "cells_in_the_ending": 1, "outer_planes_before_relaxing": "Ba, Te at 0.4 Å, O at 2.4 Å", "on_the_relaxed_bare_face": "each element's outermost atom lies at a depth of 0.0 Å for Ba, 0.3 Å for Te and 2.4 Å for O", "hse06_gap_eV": 2.42, "r2scan_rvv10_gap_without_spin_orbit_coupling_eV": 2.1, "spin_orbit_coupling_included": true, "bare_ionisation_energy_eV": 4.44, "bare_electron_affinity_eV": 2.02}, "film": {"formula": "Ag", "space_group": "Fm-3m", "lattice_lengths_A": [4.083, 4.083, 4.083], "face": "(111)", "cells_in_the_ending": 1, "outer_planes_before_relaxing": "Ag, Ag at 2.4 Å", "note": "The lattice lengths are the unstrained crystal's, and the bare levels the strained film's.", "bare_work_function_eV": 4.53}, "fit": "14 cells of Ag(111) on 4 of Ba₂OTe(001), with [1-21] along [100], in 101.7 Å² and 134 atoms; the film is strained by +0.8% and −0.2% in the plane and −0.1% along its normal", "values": {"electron_barrier_eV": 0.65, "hole_barrier_eV": 1.76, "work_of_separation_J_per_m2": 0.69, "shortest_distance_across_A": 3.03, "interface_dipole_eV": 1.85}, "standard_errors": {}, "definitions": {"electron_barrier_eV": "The substrate's conduction edge less the Fermi level.", "hole_barrier_eV": "The Fermi level less the substrate's valence edge.", "work_of_separation_J_per_m2": "The energy to part the interface into two relaxed slabs, with the film still strained.", "shortest_distance_across_A": "The shortest distance between an atom of the substrate and one of the film.", "interface_dipole_eV": "How far joining raises the film's levels against the substrate's, from where a common vacuum level puts them."}, "search": ["the learned potential PET-MAD, with D3's dispersion, relaxed 32 placings, and has a work of separation of 0.67 J/m² for this one", "Ba₂OTe ends, before relaxing and in one cell of its face, in Ba, Te at 0.4 Å, O at 2.4 Å"], "other_endings": [], "bonding": "shortest distance across 3.03 Å (Ag–Te, the film's atom first); contacts within 1.17 times their covalent radii and 0.7 Å of both atoms' shortest: Ag–Te 3.0 per nm² at 3.03–3.10 Å, Ag–Ba 9.8 per nm² at 3.14–3.91 Å", "structure": {"cell_A": [[5.042, 0.0, 0.0], [0.0, 20.167, 0.0], [0.0, 0.0, 43.2]], "symbols": "Ba Te O Ba Ba O Te Ba Ba Te O Ba Ba O Te Ba Ba Te O Ba Ba O Te Ba Ba Te O Ba Ba O Te Ba Ba Te O Ba Ba O Te Ba Ba Te O Ba Ba O Te Ba Ba Te O Ba Ba O Te Ba Ba Te O Ba Ba O Te Ba Ag Ag Ag Ag Ag Ag Ag Ag Ag Ag Ag Ag Ag Ag Ag Ag Ag Ag Ag Ag Ag Ag Ag Ag Ag Ag Ag Ag Ag Ag Ag Ag Ag Ag Ag Ag Ag Ag Ag Ag Ag Ag Ag Ag Ag Ag Ag Ag Ag Ag Ag Ag Ag Ag Ag Ag Ag Ag Ag Ag Ag Ag Ag Ag Ag Ag Ag Ag Ag Ag", "substrate_atoms": 64, "positions_from_the_learned_potential_A": [[0.0, 2.52, 7.17], [2.52, 0.0, 7.5], [0.0, 2.53, 9.55], [5.04, 20.17, 10.46], [2.51, 2.52, 10.46], [2.52, 0.0, 11.34], [0.0, 2.52, 13.42], [2.52, 0.0, 13.78], [0.0, 2.52, 17.09], [2.52, 0.0, 17.44], [0.0, 2.52, 19.53], [5.04, 0.01, 20.39], [2.52, 2.53, 20.38], [2.51, 20.16, 21.26], [5.04, 2.52, 23.32], [2.52, 0.02, 23.68], [0.0, 7.57, 7.17], [2.52, 5.04, 7.5], [0.0, 7.57, 9.55], [5.04, 5.04, 10.46], [2.51, 7.56, 10.46], [2.52, 5.04, 11.34], [0.0, 7.56, 13.42], [2.52, 5.04, 13.78], [0.0, 7.56, 17.09], [2.52, 5.04, 17.44], [0.0, 7.56, 19.53], [5.04, 5.04, 20.39], [2.52, 7.56, 20.39], [2.51, 5.05, 21.26], [5.03, 7.56, 23.41], [2.51, 5.02, 23.68], [0.0, 12.61, 7.17], [2.52, 10.09, 7.5], [0.0, 12.61, 9.55], [5.04, 10.08, 10.46], [2.51, 12.6, 10.46], [2.52, 10.08, 11.34], [0.0, 12.6, 13.42], [2.52, 10.08, 13.78], [0.0, 12.6, 17.09], [2.52, 10.08, 17.44], [0.0, 12.6, 19.53], [5.04, 10.08, 20.39], [2.52, 12.61, 20.39], [2.51, 10.1, 21.27], [5.03, 12.61, 23.52], [2.51, 10.07, 23.68], [0.0, 17.65, 7.17], [2.52, 15.13, 7.5], [0.0, 17.65, 9.55], [5.04, 15.13, 10.46], [2.51, 17.65, 10.46], [2.52, 15.13, 11.34], [0.0, 17.65, 13.42], [2.52, 15.13, 13.78], [0.0, 17.65, 17.09], [2.52, 15.13, 17.44], [0.0, 17.65, 19.53], [5.04, 15.13, 20.38], [2.52, 17.65, 20.39], [2.51, 15.12, 21.27], [5.04, 17.65, 23.42], [2.51, 15.14, 23.68], [1.66, 19.8, 36.03], [5.02, 19.79, 33.67], [0.82, 1.07, 31.33], [1.67, 19.79, 29.02], [5.04, 19.81, 26.62], [1.66, 2.51, 36.03], [5.02, 2.51, 33.67], [0.82, 3.95, 31.33], [1.64, 2.51, 29.02], [5.03, 2.51, 26.33], [4.18, 1.07, 36.03], [2.5, 1.07, 33.67], [3.34, 2.51, 31.33], [4.22, 1.09, 28.97], [2.51, 1.09, 26.76], [1.66, 5.39, 36.03], [5.02, 5.39, 33.67], [0.82, 6.83, 31.33], [1.67, 5.4, 29.02], [5.04, 5.39, 26.63], [4.18, 3.95, 36.03], [2.5, 3.95, 33.67], [3.34, 5.39, 31.33], [4.23, 3.93, 28.97], [2.51, 3.93, 26.76], [1.66, 8.27, 36.03], [5.02, 8.27, 33.67], [0.82, 9.71, 31.33], [1.65, 8.26, 29.01], [5.03, 8.27, 26.39], [4.18, 6.83, 36.03], [2.5, 6.83, 33.67], [3.34, 8.27, 31.33], [4.21, 6.85, 28.96], [2.5, 6.85, 26.68], [1.66, 11.15, 36.03], [5.02, 11.15, 33.67], [0.82, 12.59, 31.33], [1.66, 11.18, 29.01], [5.03, 11.16, 26.53], [4.18, 9.71, 36.03], [2.5, 9.71, 33.67], [3.34, 11.15, 31.33], [4.24, 9.71, 28.96], [2.5, 9.71, 26.81], [1.66, 14.03, 36.03], [5.02, 14.03, 33.67], [0.82, 15.48, 31.33], [1.66, 14.01, 29.01], [5.03, 14.04, 26.52], [4.18, 12.59, 36.03], [2.5, 12.59, 33.67], [3.34, 14.04, 31.33], [4.2, 12.6, 28.95], [2.5, 12.6, 26.63], [1.66, 16.92, 36.03], [5.02, 16.91, 33.67], [0.82, 18.36, 31.33], [1.65, 16.94, 29.01], [5.02, 16.93, 26.39], [4.18, 15.48, 36.03], [2.5, 15.47, 33.67], [3.34, 16.92, 31.33], [4.25, 15.48, 28.96], [2.5, 15.49, 26.81], [4.18, 18.36, 36.03], [2.5, 18.35, 33.67], [3.34, 19.8, 31.33], [4.21, 18.34, 28.96], [2.5, 18.34, 26.67]], "relaxed_positions_A": [[0.0, 2.52, 7.17], [2.52, 0.0, 7.5], [0.0, 2.53, 9.55], [5.04, 20.17, 10.46], [2.51, 2.52, 10.46], [2.52, 0.0, 11.34], [0.0, 2.52, 13.42], [2.52, 0.0, 13.78], [0.0, 2.52, 17.09], [2.52, 0.0, 17.44], [0.0, 2.52, 19.53], [5.04, 0.0, 20.41], [2.52, 2.52, 20.41], [2.52, 20.16, 21.28], [5.04, 2.52, 23.35], [2.52, 0.01, 23.71], [0.0, 7.57, 7.17], [2.52, 5.04, 7.5], [0.0, 7.57, 9.55], [5.04, 5.04, 10.46], [2.51, 7.56, 10.46], [2.52, 5.04, 11.34], [0.0, 7.56, 13.42], [2.52, 5.04, 13.78], [0.0, 7.56, 17.09], [2.52, 5.04, 17.44], [0.0, 7.56, 19.53], [5.04, 5.04, 20.41], [2.52, 7.56, 20.41], [2.52, 5.05, 21.28], [5.04, 7.57, 23.41], [2.52, 5.03, 23.71], [0.0, 12.61, 7.17], [2.52, 10.09, 7.5], [0.0, 12.61, 9.55], [5.04, 10.08, 10.46], [2.51, 12.6, 10.46], [2.52, 10.08, 11.34], [0.0, 12.6, 13.42], [2.52, 10.08, 13.78], [0.0, 12.6, 17.09], [2.52, 10.08, 17.44], [0.0, 12.6, 19.53], [5.04, 10.08, 20.41], [2.52, 12.61, 20.41], [2.52, 10.09, 21.29], [5.04, 12.6, 23.51], [2.51, 10.07, 23.72], [0.0, 17.65, 7.17], [2.52, 15.13, 7.5], [0.0, 17.65, 9.55], [5.04, 15.13, 10.46], [2.51, 17.65, 10.46], [2.52, 15.13, 11.34], [0.0, 17.65, 13.42], [2.52, 15.13, 13.78], [0.0, 17.65, 17.09], [2.52, 15.13, 17.44], [0.0, 17.65, 19.53], [5.04, 15.13, 20.41], [2.52, 17.65, 20.41], [2.52, 15.12, 21.29], [5.04, 17.64, 23.42], [2.52, 15.14, 23.72], [1.66, 19.8, 36.05], [5.02, 19.79, 33.69], [0.82, 1.07, 31.35], [1.68, 19.79, 29.04], [5.03, 19.81, 26.67], [1.66, 2.51, 36.05], [5.02, 2.51, 33.69], [0.82, 3.95, 31.35], [1.64, 2.51, 29.04], [5.03, 2.51, 26.38], [4.18, 1.07, 36.05], [2.5, 1.07, 33.69], [3.34, 2.51, 31.35], [4.23, 1.09, 28.99], [2.5, 1.09, 26.8], [1.66, 5.39, 36.05], [5.02, 5.39, 33.69], [0.82, 6.83, 31.35], [1.68, 5.4, 29.04], [5.03, 5.39, 26.68], [4.18, 3.95, 36.05], [2.5, 3.95, 33.69], [3.34, 5.39, 31.35], [4.23, 3.93, 28.99], [2.5, 3.93, 26.79], [1.66, 8.27, 36.05], [5.02, 8.27, 33.69], [0.82, 9.71, 31.35], [1.65, 8.26, 29.03], [5.03, 8.26, 26.43], [4.18, 6.83, 36.05], [2.5, 6.83, 33.69], [3.34, 8.27, 31.35], [4.21, 6.85, 28.99], [2.5, 6.84, 26.73], [1.66, 11.15, 36.05], [5.02, 11.15, 33.69], [0.82, 12.6, 31.35], [1.66, 11.18, 29.03], [5.03, 11.16, 26.57], [4.18, 9.71, 36.05], [2.5, 9.71, 33.69], [3.34, 11.16, 31.35], [4.25, 9.71, 28.98], [2.5, 9.7, 26.84], [1.66, 14.04, 36.05], [5.02, 14.03, 33.69], [0.82, 15.48, 31.35], [1.66, 14.02, 29.03], [5.03, 14.03, 26.57], [4.18, 12.6, 36.05], [2.5, 12.59, 33.69], [3.34, 14.04, 31.35], [4.2, 12.6, 28.98], [2.5, 12.6, 26.69], [1.66, 16.92, 36.05], [5.02, 16.91, 33.69], [0.82, 18.36, 31.35], [1.65, 16.93, 29.03], [5.02, 16.93, 26.44], [4.18, 15.48, 36.05], [2.5, 15.47, 33.69], [3.34, 16.92, 31.35], [4.25, 15.48, 28.97], [2.5, 15.49, 26.84], [4.18, 18.36, 36.05], [2.5, 18.35, 33.69], [3.34, 19.8, 31.35], [4.21, 18.34, 28.99], [2.5, 18.35, 26.73]], "largest_force_eV_per_A": 0.033}, "notes_on_the_results": {"known_limit": "Against measurements of liquid metals on crystals with a gap, this method's works of separation did worse than predicting no change. They are those of ideal, clean faces, and can be many times the measured ones, above all on diamond, SiC and nitrides. "}, "run_times": ["structure search with the learned potential PET-MAD and D3 (134 atoms): 150 s on 16 vCPUs (AMD EPYC).", "r²SCAN+rVV10 potentials and edges of a bulk crystal in our DFT code (8 atoms): 6 s on 16 vCPUs (AMD EPYC).", "HSE06 band edges of a bulk crystal in our DFT code (8 atoms): 8 s on 16 vCPUs (AMD EPYC).", "r²SCAN+rVV10 relaxation of a slab in our DFT code, 3 runs (64 to 134 atoms): 110 to 928 s each on 16 vCPUs (Intel Xeon).", "r²SCAN+rVV10 single point of a slab in our DFT code, 3 runs (64 to 134 atoms): 101 to 780 s each on 16 vCPUs (Intel Xeon)."]}